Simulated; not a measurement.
{"series": "Local modes of P_Te–H_i(0) across hosts", "what_changes": "the host", "about": "These values are gathered from the members' own records, and the series may have further members that aren't given here. A pair of members is compared in the methods that have both. The methods disagree on it if two put it in opposite orders, each by more than any stated margin, and it's otherwise too close to tell if one is within that margin. Signs are counted likewise. A percentage is null where the mean size is within the margin. Agreement between methods doesn't show that they're right.", "quantities": [{"quantity": "the harmonic wavenumber of the highest local vibrational mode of the defect's light atoms and their neighbours, in cm⁻¹", "methods_and_checks": ["Plane-wave PAW DFT in VASP, by finite displacements, in cells of 64 to 224 sites. Each method relaxes the defect itself, on one fixed lattice. A mode counts as local only outside the host's phonon bands, so a defect with none may still vibrate faster than one whose mode lies in a gap between them. Another method's value is for the mode that is highest in r²SCAN, though it may not be that method's own highest. It's r²SCAN's value times their ratio, which may be from a smaller cell or fewer k-points. A small v is a vacancy. For modes of H, r²SCAN passed a check against 43 measured lines, mostly stretches, in Si, Ge, III–V and II–VI compounds and oxides. Taking the anharmonic fundamental where one is given, it was 3.3% off on average and 12% at worst, and its changes between defects in one host were 15% off, with the right sign in all 61 that were over 3%. Ten of those stretches have only a harmonic value, which was 5% too high on average. With the same anharmonic shifts, HSE06 was about 4% off (mostly too high), PBEsol 6% (mostly too low) and RPBE 3%."], "members": [{"member": "zinc-blende CdTe", "note": "In r²SCAN it lies 1344% above the host's phonon bands. The light atom with the largest share is H (97%), which is nearest to P at 1.43 Å. Its form may be metastable in r²SCAN.", "r²SCAN": 2286.0, "HSE06": 2324.0, "PBEsol": 2181.0, "RPBE": 2259.0}, {"member": "zinc-blende ZnTe", "note": "In r²SCAN it lies 996% above the host's phonon bands. The light atom with the largest share is H (97%), which is nearest to P at 1.43 Å.", "r²SCAN": 2230.0, "HSE06": 2300.0, "PBEsol": 2122.0, "RPBE": 2206.0}], "agreement": {"margin": 10.0, "all methods": {"on_each_member's_sign": {"agree": 2, "disagree": 0}, "on_each_pair's_order": {"agree": 1, "disagree": 0}}, "HSE06 against r²SCAN": {"on_each_member's_sign": {"agree": 2, "disagree": 0}, "on_each_pair's_order": {"agree": 1, "disagree": 0}, "mean_difference": 54.0, "mean_absolute_difference_as_percent_of_the_mean_size": 2.4, "mean_absolute_difference_in_changes_between_members_as_percent_of_their_mean_size": 57.1}, "PBEsol against r²SCAN": {"on_each_member's_sign": {"agree": 2, "disagree": 0}, "on_each_pair's_order": {"agree": 1, "disagree": 0}, "mean_difference": -106.0, "mean_absolute_difference_as_percent_of_the_mean_size": 4.7, "mean_absolute_difference_in_changes_between_members_as_percent_of_their_mean_size": 5.4}, "RPBE against r²SCAN": {"on_each_member's_sign": {"agree": 2, "disagree": 0}, "on_each_pair's_order": {"agree": 1, "disagree": 0}, "mean_difference": -25.5, "mean_absolute_difference_as_percent_of_the_mean_size": 1.1, "mean_absolute_difference_in_changes_between_members_as_percent_of_their_mean_size": 5.4}}}]}